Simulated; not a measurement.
{"reaction": "CoCl2 + N2H4 → Co(NH2)2Cl2", "what": "Oxidative addition in the gas: the metal inserts into the N–NH2 bond of N2H4.", "about": "One reaction of two uncharged molecules in the gas. The first is a precursor for atomic layer or chemical vapour deposition, a fragment of one or the product of its earlier exchanges, and the other a co-reactant, etchant, by-product or radical that it may meet. Such reactions run where doses overlap, and are only analogues of those on a surface. The reaction was listed by rule, so the same pair may react faster in another way, and its molecules may never have been made. Each is taken as a monomer, though some, such as BH3 and many of Al's, dimerise. Formulas show which atoms are joined, and no multiple bonds.", "method": {"program": "PySCF 2.15.1, in Gaussian basis sets with density fitting. Elements beyond Kr have scalar-relativistic core potentials, and lighter ones no relativity.", "search": "The learned potential OrbMol-v2 searched each molecule's shapes, conformers and spins. It sought the path from random guesses with the bonds half made, and by drawing the free molecules together, and followed each saddle down on both sides. Isomers of one complex are taken to interconvert freely.", "structures": "The lowest few forms of each molecule and the lowest path's saddles were relaxed in ωB97X-D3(BJ), in def2-TZVP with def2-SVP on C and H. So were that path's intermediates, and the reactants' complex and the deepest one where the potential binds them by over 34 kJ/mol, in one whole spin. That functional also gave the harmonic vibrations (by finite differences), the dipoles, the Mayer bond orders and the Hirshfeld charges, whose free atoms are spherical, spin-restricted Hartree–Fock ones.", "energies": "Single points on those structures in def2-TZVPD, with no counterpoise correction. ωB97M-V is the main method, and each molecule has the spin that is lowest in it. Open shells are unrestricted, and so is a singlet saddle, pair's complex or molecule with a partly filled d shell, where ωB97X-D3(BJ) finds that lower. Those states were tested for stability only in that functional, from which the others start. The d⁰ molecules of Cr, Ru and Os were tested too, unless a doubt says otherwise, but are taken as open shells only where all four functionals prefer that by 8 kJ/mol or more, since exact exchange favours it. Other singlet molecules are restricted and untested. r²SCAN has no exact exchange, and usually puts barriers too low. Spin–orbit coupling is left out, but for the levels of free O, OH and halogen atoms, which are from separate first-order PBE0 runs in our DFT code.", "CCSD(T)": "On restricted Hartree–Fock orbitals with a frozen core, in def2-TZVPP, plus MP2's change on going to def2-QZVPP. It isn't extrapolated to a complete basis. Transition metals' outer s and p shells, and the d shells of Ga to Br and In to I, are correlated in these valence bases with no counterpoise correction, which overbinds their saddles and complexes (by up to 26 kJ/mol, or 39%, in a few tests in MP2).", "thermal_terms": "Ideal gases at 1 bar, of rigid rotors with unscaled harmonic vibrations, each in one conformer. The entropy of modes under about 100 cm⁻¹ is damped by Grimme's formula. All the methods share these terms."}, "known_errors": ["Against measurements on small molecules, ωB97M-V missed three of our five marks. Its reaction enthalpies are off by 7 kJ/mol on average (8%) in 27 cases with no transition metal, which passed, and by 20 (24%) in 14 with one, which missed. Its 16 rates of abstraction are off threefold on average, which passed. Its 12 other rates are off twentyfold, and their changes between like cases by 106%, which missed. The worst are its only two of transition metals: Ti(NMe2)4 with NH3 is ten million times too slow, for no known reason, and Fe(CO)4 with H2, which changes spin, 20,000 times too fast. Its 20 activation energies are off by 7 kJ/mol (42%), which missed. In that order CCSD(T), which lacks that Ti case, is off by 6%, 16%, elevenfold, eightfold and 21%. Four more cases have no calculated rate. Nearly all the rates are of silanes and germanes, and none is of Mo, W, Ru, Rh or Ir, nor of an exchange between centres, a silylation, an addition to an oxo or a transfer of O.", "In 47 random cases with a rate, most of them small, a separate search from other random starts gave one over ten times higher in 1 (2%), by 300,000 times, and over ten times lower in 2.", "DFT refines only the potential's lowest saddle for a stage, unless that fails. "], "molecules": {"CoCl2": {"spin": "quartet", "charges_e": ["Co +0.44"], "dipole_D": 0.0, "symmetry_number": 2}, "N2H4": {"spin": "singlet", "reacting_bonds": ["N–N 1.42 Å, order 1.08"], "charges_e": ["N -0.23"], "dipole_D": 2.04, "symmetry_number": 2}, "Co(NH2)2Cl2": {"spin": "sextet", "other_spins_over_it_kJ_mol": {"quartet": {"ωB97M-V": 2.8, "PW6B95-D3(BJ)": 1.0, "PBE0-D3(BJ)": 11.7, "r²SCAN-D4": -3.7}, "doublet": {"ωB97M-V": 23.9, "PW6B95-D3(BJ)": 27.6, "PBE0-D3(BJ)": 36.5, "r²SCAN-D4": -13.7}}, "reacting_bonds": ["Co–N 1.92 Å, order 0.74", "Co–N 1.93 Å, order 0.72"], "charges_e": ["Co +0.32"], "dipole_D": 7.32, "symmetry_number": 2}}, "the_parted_bond_in_the_product": "N–N 2.87 Å, order 0.06", "reaction_enthalpy_at_298_K_kJ_mol": {"ωB97M-V": 63.5, "PW6B95-D3(BJ)": 36.8, "PBE0-D3(BJ)": 24.4, "r²SCAN-D4": -48.2, "CCSD(T)": 40.3, "range": "111.7 kJ/mol, 262% of their mean size", "signs": "differ"}, "of_which_zero_point_kJ_mol": -14.1, "reaction_entropy_at_298_K_J_mol_K": -118.8, "ωB97M-V_reaction_free_energy_at_1_bar_kJ_mol": {"100 °C": 108.1, "200 °C": 119.8, "300 °C": 131.0, "400 °C": 141.9}, "paths": [{"whole_spin": "quartet", "tries": 192, "path": "The lowest found, which DFT didn't confirm whole, so it has no rate. A lower one may exist.", "stages": [{"no_barrier": "On the potential the free reactants can fall together into an intermediate with both the old and the new bonds with no barrier. ωB97X-D3(BJ) single points at 27 places on that approach, from +1 to -125 kJ/mol over those molecules in their lowest spins, show none over 4 kJ/mol, though one between two of them wouldn't show, and that functional and basis tend to bind more than ωB97M-V does."}, {"no_saddle_in_DFT": "The potential has one between an intermediate with both the old and the new bonds and the product. DFT converged one from it, but its descents didn't reach those minima.", "electronic_energy_of_the_potentials_saddle_over_the_free_reactants_kJ_mol": {"ωB97M-V": 115.6, "PW6B95-D3(BJ)": 87.4, "PBE0-D3(BJ)": 76.5, "r²SCAN-D4": -7.0, "range": "122.6 kJ/mol, 171% of their mean size", "signs": "differ"}}], "lowest_complexes_found": [{"what": "the reactants' complex", "enthalpy_over_the_free_reactants_at_298_K_kJ_mol": {"ωB97M-V": -121.5, "PW6B95-D3(BJ)": -118.7, "PBE0-D3(BJ)": -125.0, "r²SCAN-D4": -125.0, "range": "6.3 kJ/mol, 5% of their mean size", "signs": "agree"}, "entropy_at_298_K_J_mol_K": -128.8, "parting": ["N–N 1.43 Å, order 1.06"], "forming": ["Co–N 2.09 Å, order 0.45", "Co–N 2.92 Å, order 0.00"], "charge_on_the_first_reactants_atoms_e": -0.26, "spin_on_them": 2.92}, {"what": "an intermediate with both the old and the new bonds", "enthalpy_over_the_free_reactants_at_298_K_kJ_mol": {"ωB97M-V": -116.2, "PW6B95-D3(BJ)": -115.7, "PBE0-D3(BJ)": -117.4, "r²SCAN-D4": -119.4, "range": "3.7 kJ/mol, 3% of their mean size", "signs": "agree"}, "entropy_at_298_K_J_mol_K": -137.5, "parting": ["N–N 1.44 Å, order 0.98"], "forming": ["Co–N 2.15 Å, order 0.29", "Co–N 2.14 Å, order 0.30"], "charge_on_the_first_reactants_atoms_e": -0.36, "spin_on_them": 2.87}]}, {"whole_spin": "sextet", "tries": 192, "path": "The lowest found, which DFT didn't confirm whole, so it has no rate. A lower one may exist.", "stages": [{"no_saddle_in_DFT": "The potential has one between the reactants' complex and the product. DFT converged no saddle from it.", "electronic_energy_of_the_potentials_saddle_over_the_free_reactants_kJ_mol": {"ωB97M-V": 414.8, "PW6B95-D3(BJ)": 374.7, "PBE0-D3(BJ)": 358.1, "r²SCAN-D4": 290.4, "range": "124.4 kJ/mol, 35% of their mean size", "signs": "agree"}}]}], "doubts": ["Some of these results are doubtful; see the notes after them."], "notes_on_the_results": {"doubts": ["CCSD(T) is unsure for Co(NH2)2Cl2, whose T1 diagnostic is 0.060.", "Co(NH2)2Cl2 is lower as a quartet in r²SCAN-D4 (4 kJ/mol), but every method's values are for the sextet.", "Co(NH2)2Cl2 is lower as a doublet in r²SCAN-D4 (14 kJ/mol), but every method's values are for the sextet.", "At 100 °C and 1 bar a complex's free energy in ωB97M-V is 73 kJ/mol under both the free reactants' and the products'. So once collisions have cooled it the pair can be held there."]}, "run_times": ["search over shapes, conformers and spins, with the learned potential OrbMol-v2, 3 runs (3 to 9 atoms): 10 to 71 s each on 4 vCPUs (AMD EPYC, Intel Xeon).", "ωB97X-D3(BJ) relaxations and vibrations, and single points in four functionals, in PySCF, 2 runs (3 to 9 atoms): 1,022 to 2,802 s each on 16 vCPUs (AMD EPYC).", "ωB97X-D3(BJ) relaxations and vibrations, and single points in four functionals, in PySCF (6 atoms): 35 s on 4 vCPUs (AMD EPYC).", "search for a reaction's path, with the learned potential OrbMol-v2, 4 runs (9 atoms): 106 to 242 s each on 16 vCPUs (AMD EPYC).", "ωB97X-D3(BJ) single points along a path, in PySCF (9 atoms): 1,840 s on 8 vCPUs (AMD EPYC).", "ωB97X-D3(BJ) saddle search and vibrations, and single points in four functionals, in PySCF, 2 runs (9 atoms): 1,953 to 9,267 s each on 8 vCPUs (AMD EPYC, Intel Xeon).", "ωB97X-D3(BJ) relaxation of a complex, its vibrations, and single points in four functionals, in PySCF, 2 runs (9 atoms): 1,054 to 1,663 s each on 8 vCPUs (AMD EPYC, Intel Xeon).", "CCSD(T) in a triple-zeta basis, and MP2 in that and a quadruple-zeta one, in PySCF (3 atoms): 379 s on 8 vCPUs (AMD EPYC).", "CCSD(T) in a triple-zeta basis, and MP2 in that and a quadruple-zeta one, in PySCF (6 atoms): 22 s on 4 vCPUs (AMD EPYC).", "CCSD(T) in a triple-zeta basis, and MP2 in that and a quadruple-zeta one, in PySCF (9 atoms): 5,270 s on 16 vCPUs (AMD EPYC)."]}